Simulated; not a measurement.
{"series": "Thermal ALD from Cu(hfac)(vtms) and AlI3 and then H2", "what_changes": "the film or its face", "about": "These values are gathered from the members' own records, and the series may have further members that aren't given here. A pair of members is compared in the methods that have both. The methods disagree on it if two put it in opposite orders, each by more than any stated margin, and it's otherwise too close to tell if one is within that margin. Signs are counted likewise. A percentage is null where the mean size is within the margin. Agreement between methods doesn't show that they're right.", "quantities": [{"quantity": "the lowest temperature at which one dose of the precursor by itself leaves a C atom a nm² in broken ligands, in K", "methods_and_checks": ["Our own mean-field simulations of thermal ALD on one face of the film, every 25 °C from 50 to 650 °C, with rate constants from plane-wave DFT: rev-vdW-DF2's structures and vibrations, and each functional's single points. Doses are 10 Pa of the precursor for 2 s and 100 Pa of each co-reactant for 10 s. optB88-vdW is close kin to rev-vdW-DF2, and RPBE has no dispersion, which can give a molecule a false barrier to landing. The model has only the film's own surface and buries free carbon only where a quantity says so, so it can miss the decomposition that ends a real window. It assumes that by-products never return, so that an uphill cycle can run, that a dose of Si or B limits itself, and that just one layer of a compound film can react in a cycle, and mixes freely. It also assumes that H and a co-reactant's own species don't crowd the precursor's, though in DFT's layers they do. Many windows rest on that, so a note gives rev-vdW-DF2's value with shared crowding where it differs. Each cycle has its own list of steps, whose choice can change a carbon-bearing precursor's growth hundreds of times, and decide whether there is any. A full layer can jam, since a step's products need their whole size in it, which can give a false lack of growth. Growth can be very sensitive to those sizes: making one residue 7% smaller cut one cycle's a hundredfold, and giving fragments that differ only in H their own sizes, in place of one, moved some onsets by over 200 K, in several functionals alike. Growth counts as the film's where it's near its composition, the precursor doesn't go on depositing with its residues, and no one foreign solid stays favoured, with over one atom a nm² of its foreign elements on the face, through all the doses (in unlimited growth, the precursor's) of the last cycle, or of most of the last ones where they swing. One usually is after some dose, so a real film may be impure. Growth doesn't count as self-limited where a longer dose of the precursor, or of a co-reactant with Al or Zn, was found to raise the deposit steeply, to several layers. All four functionals put every checked deposition from a halide, a carbonyl or RuO4 too far uphill, by about half of its enthalpy's mean size, so a lack of growth, or etching, may be false even where they agree. This model missed our pass mark against published processes (70% of each outcome right, and temperatures within 50 K, better than guessing their median and 75% in order). So did an earlier version, whose cases guided its changes. It ran at its own doses, on flat faces, and is fitted to no case, but wasn't built blind to any. Growth counted, self-limited or not, at any temperature that the paper tried, unless one foreign solid stayed favoured. The figures are rev-vdW-DF2's. Its new cases are too few for a pass. Of 6 processes that grew the metal, it grew it in 3, but all of those are just old cases with one more dose. In 6 that grew an oxide or a nitride, it grew no metal, but nothing else either. For 7 precursors, its temperatures of decomposition were a mean 219 K from the published ones (42% of the absolute temperature; +162 K with its sign), or 120 K (23%; +40 K) if their carbon can become graphite, against 85 K for guessing their median. Many of the published ones are only upper bounds, and one is disputed. On the old cases, which are no test of the changes, it grew the metal in 19 of the 24 that did (RPBE in 4, and rev-vdW-DF2 in 2 if every adsorbate crowds every other), and wrongly in 3 of the 11 that didn't. It was off by 78 K (16%; +58 K) in 18 lowest reported temperatures of growth, against 47 K for guessing, and by 267 K (50%; +255 K) in 8 of decomposition, or 126 K (24%; +37 K) with graphite, against 86 K. Temperatures outside 50 to 650 °C count as those ends, and without graphite 9 of the 15 precursors didn't decompose below 650 °C. Most of the processes that grew the metal burn the ligands of Ru, Rh or Ir, and none confirms the model's growth from a chloride, or of a silicide or an aluminide. The model also missed our pass mark on published processes for Co, Cu, Ni, Pt, W and four nitrides, with no silicide or aluminide among them. They were listed beforehand, but the model was then changed after runs on closely related cycles, and a few weren't calculated. In rev-vdW-DF2 it grew the metal in 13 of 15 that did (7 if every adsorbate crowds every other, and 4 in RPBE), though two of those were only a Cu precursor's own decomposition. The count stayed at 13 until more of nitrogen's steps were added, which made it 14, but that came after these results had been seen, so the gain is no test. It grew the metal in just 2 of 12 more that had been set aside as poorer tests. It grew a conducting nitride in 2 of 10 that did, and only from 450 °C. Of 28 that gave an oxide, another nitride or nothing, it wrongly grew the conductor in 11 (4 with that crowding), and nothing in 14. With O₂ or O₃ as the only co-reactant, all 12 processes of Co, Cu, Ni and W really gave oxides, but it gave the metal in 7. It was off by a mean 122 K (23% of the absolute temperature; +89 K with its sign) in 11 lowest reported temperatures of growth, most of all on the nitrides, against 79 K for guessing their median. In 11 temperatures of decomposition, many only bounds and none on Cu or Ni, it was off by 264 K (51%; +264 K), or 135 K (26%; +84 K) with graphite, against 66 K. Those figures count as 650 °C the 2 that didn't grow below that, and the 7 that didn't decompose (1 with graphite)."], "members": [{"member": "η₂-CuAl(001)", "note": "Perhaps lower in rev-vdW-DF2, r²SCAN+rVV10, optB88-vdW and RPBE. As the precursor lands, a ligand already lets go of much of its hold on the metal, so its binding includes that, and its first barriers aren't those of the whole molecule. Whether a search finds such a form is partly chance, and can make similar precursors' binding differ by over 2 eV. The precursor's carbon has no sink in the model's main runs, so any that stays shuts the face, and limits the growth by assumption. A lack of deposition by the precursor alone, or a window's upper end, is therefore no sign that it's stable. In the other limit, if its carbon can also become graphite with no barrier, which may be too easy, the precursor alone still stops up to 650 °C in rev-vdW-DF2. Other residues, or fragments that don't reach bare C, can still shut the face, so that is no sign of stability either. Near or below the simulated amounts of F* and O*, DFT's layers rebuild the face or react, so their saturation is unsure, and a real face may go on reacting.", "rev-vdW-DF2": 323.0, "r²SCAN+rVV10": 323.0, "optB88-vdW": 323.0, "RPBE": 323.0}, {"member": "θ-CuAl₂(001)", "note": "Perhaps lower in rev-vdW-DF2, r²SCAN+rVV10, optB88-vdW and RPBE. The precursor's carbon has no sink in the model's main runs, so any that stays shuts the face, and limits the growth by assumption. A lack of deposition by the precursor alone, or a window's upper end, is therefore no sign that it's stable. In the other limit, if its carbon can also become graphite with no barrier, which may be too easy, the precursor alone still stops up to 650 °C in rev-vdW-DF2. Other residues, or fragments that don't reach bare C, can still shut the face, so that is no sign of stability either. Near or below the simulated amounts of Cu* and F*, DFT's layers rebuild the face or react, so their saturation is unsure, and a real face may go on reacting.", "rev-vdW-DF2": 323.0, "r²SCAN+rVV10": 323.0, "optB88-vdW": 323.0, "RPBE": 323.0}, {"member": "θ-CuAl₂(101)", "note": "Perhaps lower in rev-vdW-DF2, r²SCAN+rVV10, optB88-vdW and RPBE. As the precursor lands, a ligand already lets go of much of its hold on the metal, so its binding includes that, and its first barriers aren't those of the whole molecule. Whether a search finds such a form is partly chance, and can make similar precursors' binding differ by over 2 eV. The precursor's carbon has no sink in the model's main runs, so any that stays shuts the face, and limits the growth by assumption. A lack of deposition by the precursor alone, or a window's upper end, is therefore no sign that it's stable. In the other limit, if its carbon can also become graphite with no barrier, which may be too easy, the precursor alone still stops up to 650 °C in rev-vdW-DF2. Other residues, or fragments that don't reach bare C, can still shut the face, so that is no sign of stability either. Near or below the simulated amounts of Cu*, F* and O*, DFT's layers rebuild the face or react, so their saturation is unsure, and a real face may go on reacting.", "rev-vdW-DF2": 323.0, "r²SCAN+rVV10": 323.0, "optB88-vdW": 323.0, "RPBE": 323.0}], "agreement": {"margin": 25.0, "all methods but RPBE": {"on_each_member's_sign": {"agree": 3, "disagree": 0}, "on_each_pair's_order": {"agree": 0, "disagree": 0, "too_close_to_tell": 3}}, "all methods": {"on_each_member's_sign": {"agree": 3, "disagree": 0}, "on_each_pair's_order": {"agree": 0, "disagree": 0, "too_close_to_tell": 3}}, "r²SCAN+rVV10 against rev-vdW-DF2": {"on_each_member's_sign": {"agree": 3, "disagree": 0}, "on_each_pair's_order": {"agree": 0, "disagree": 0, "too_close_to_tell": 3}, "mean_difference": 0.0, "mean_absolute_difference_as_percent_of_the_mean_size": 0.0, "mean_absolute_difference_in_changes_between_members_as_percent_of_their_mean_size": null}, "optB88-vdW against rev-vdW-DF2": {"on_each_member's_sign": {"agree": 3, "disagree": 0}, "on_each_pair's_order": {"agree": 0, "disagree": 0, "too_close_to_tell": 3}, "mean_difference": 0.0, "mean_absolute_difference_as_percent_of_the_mean_size": 0.0, "mean_absolute_difference_in_changes_between_members_as_percent_of_their_mean_size": null}, "RPBE against rev-vdW-DF2": {"on_each_member's_sign": {"agree": 3, "disagree": 0}, "on_each_pair's_order": {"agree": 0, "disagree": 0, "too_close_to_tell": 3}, "mean_difference": 0.0, "mean_absolute_difference_as_percent_of_the_mean_size": 0.0, "mean_absolute_difference_in_changes_between_members_as_percent_of_their_mean_size": null}}}, {"quantity": "the width of the film's window of self-limited growth up to 400 °C, in K (25 for each temperature in it)", "methods_and_checks": ["Our own mean-field simulations of thermal ALD on one face of the film, every 25 °C from 50 to 650 °C, with rate constants from plane-wave DFT: rev-vdW-DF2's structures and vibrations, and each functional's single points. Doses are 10 Pa of the precursor for 2 s and 100 Pa of each co-reactant for 10 s. optB88-vdW is close kin to rev-vdW-DF2, and RPBE has no dispersion, which can give a molecule a false barrier to landing. The model has only the film's own surface and buries free carbon only where a quantity says so, so it can miss the decomposition that ends a real window. It assumes that by-products never return, so that an uphill cycle can run, that a dose of Si or B limits itself, and that just one layer of a compound film can react in a cycle, and mixes freely. It also assumes that H and a co-reactant's own species don't crowd the precursor's, though in DFT's layers they do. Many windows rest on that, so a note gives rev-vdW-DF2's value with shared crowding where it differs. Each cycle has its own list of steps, whose choice can change a carbon-bearing precursor's growth hundreds of times, and decide whether there is any. A full layer can jam, since a step's products need their whole size in it, which can give a false lack of growth. Growth can be very sensitive to those sizes: making one residue 7% smaller cut one cycle's a hundredfold, and giving fragments that differ only in H their own sizes, in place of one, moved some onsets by over 200 K, in several functionals alike. Growth counts as the film's where it's near its composition, the precursor doesn't go on depositing with its residues, and no one foreign solid stays favoured, with over one atom a nm² of its foreign elements on the face, through all the doses (in unlimited growth, the precursor's) of the last cycle, or of most of the last ones where they swing. One usually is after some dose, so a real film may be impure. Growth doesn't count as self-limited where a longer dose of the precursor, or of a co-reactant with Al or Zn, was found to raise the deposit steeply, to several layers. All four functionals put every checked deposition from a halide, a carbonyl or RuO4 too far uphill, by about half of its enthalpy's mean size, so a lack of growth, or etching, may be false even where they agree. This model missed our pass mark against published processes (70% of each outcome right, and temperatures within 50 K, better than guessing their median and 75% in order). So did an earlier version, whose cases guided its changes. It ran at its own doses, on flat faces, and is fitted to no case, but wasn't built blind to any. Growth counted, self-limited or not, at any temperature that the paper tried, unless one foreign solid stayed favoured. The figures are rev-vdW-DF2's. Its new cases are too few for a pass. Of 6 processes that grew the metal, it grew it in 3, but all of those are just old cases with one more dose. In 6 that grew an oxide or a nitride, it grew no metal, but nothing else either. For 7 precursors, its temperatures of decomposition were a mean 219 K from the published ones (42% of the absolute temperature; +162 K with its sign), or 120 K (23%; +40 K) if their carbon can become graphite, against 85 K for guessing their median. Many of the published ones are only upper bounds, and one is disputed. On the old cases, which are no test of the changes, it grew the metal in 19 of the 24 that did (RPBE in 4, and rev-vdW-DF2 in 2 if every adsorbate crowds every other), and wrongly in 3 of the 11 that didn't. It was off by 78 K (16%; +58 K) in 18 lowest reported temperatures of growth, against 47 K for guessing, and by 267 K (50%; +255 K) in 8 of decomposition, or 126 K (24%; +37 K) with graphite, against 86 K. Temperatures outside 50 to 650 °C count as those ends, and without graphite 9 of the 15 precursors didn't decompose below 650 °C. Most of the processes that grew the metal burn the ligands of Ru, Rh or Ir, and none confirms the model's growth from a chloride, or of a silicide or an aluminide. The model also missed our pass mark on published processes for Co, Cu, Ni, Pt, W and four nitrides, with no silicide or aluminide among them. They were listed beforehand, but the model was then changed after runs on closely related cycles, and a few weren't calculated. In rev-vdW-DF2 it grew the metal in 13 of 15 that did (7 if every adsorbate crowds every other, and 4 in RPBE), though two of those were only a Cu precursor's own decomposition. The count stayed at 13 until more of nitrogen's steps were added, which made it 14, but that came after these results had been seen, so the gain is no test. It grew the metal in just 2 of 12 more that had been set aside as poorer tests. It grew a conducting nitride in 2 of 10 that did, and only from 450 °C. Of 28 that gave an oxide, another nitride or nothing, it wrongly grew the conductor in 11 (4 with that crowding), and nothing in 14. With O₂ or O₃ as the only co-reactant, all 12 processes of Co, Cu, Ni and W really gave oxides, but it gave the metal in 7. It was off by a mean 122 K (23% of the absolute temperature; +89 K with its sign) in 11 lowest reported temperatures of growth, most of all on the nitrides, against 79 K for guessing their median. In 11 temperatures of decomposition, many only bounds and none on Cu or Ni, it was off by 264 K (51%; +264 K), or 135 K (26%; +84 K) with graphite, against 66 K. Those figures count as 650 °C the 2 that didn't grow below that, and the 7 that didn't decompose (1 with graphite)."], "members": [{"member": "η₂-CuAl(001)", "note": "As the precursor lands, a ligand already lets go of much of its hold on the metal, so its binding includes that, and its first barriers aren't those of the whole molecule. Whether a search finds such a form is partly chance, and can make similar precursors' binding differ by over 2 eV. The precursor's carbon has no sink in the model's main runs, so any that stays shuts the face, and limits the growth by assumption. A lack of deposition by the precursor alone, or a window's upper end, is therefore no sign that it's stable. In the other limit, if its carbon can also become graphite with no barrier, which may be too easy, the precursor alone still stops up to 650 °C in rev-vdW-DF2. Other residues, or fragments that don't reach bare C, can still shut the face, so that is no sign of stability either. Up to 400 °C the film is etched as CuI in only some functionals (325 to 400 °C in RPBE), so that may be their error. At 325 °C that gas's vapour pressure is about 1e-6 Pa in rev-vdW-DF2, 1e-10 Pa in r²SCAN+rVV10, 1e-7 Pa in optB88-vdW and 1e1 Pa in RPBE. Near or below the simulated amounts of F* and O*, DFT's layers rebuild the face or react, so their saturation is unsure, and a real face may go on reacting.", "rev-vdW-DF2": 0.0, "r²SCAN+rVV10": 0.0, "optB88-vdW": 0.0, "RPBE": 0.0}, {"member": "θ-CuAl₂(001)", "note": "The precursor's carbon has no sink in the model's main runs, so any that stays shuts the face, and limits the growth by assumption. A lack of deposition by the precursor alone, or a window's upper end, is therefore no sign that it's stable. In the other limit, if its carbon can also become graphite with no barrier, which may be too easy, the precursor alone still stops up to 650 °C in rev-vdW-DF2. Other residues, or fragments that don't reach bare C, can still shut the face, so that is no sign of stability either. Up to 400 °C the film is etched as CuI in only some functionals (350 to 400 °C in RPBE), so that may be their error. At 350 °C that gas's vapour pressure is about 1e-5 Pa in rev-vdW-DF2, 1e-9 Pa in r²SCAN+rVV10, 1e-6 Pa in optB88-vdW and 1e2 Pa in RPBE. Near or below the simulated amounts of Cu* and F*, DFT's layers rebuild the face or react, so their saturation is unsure, and a real face may go on reacting.", "rev-vdW-DF2": 0.0, "r²SCAN+rVV10": 0.0, "optB88-vdW": 0.0, "RPBE": 0.0}, {"member": "θ-CuAl₂(101)", "note": "As the precursor lands, a ligand already lets go of much of its hold on the metal, so its binding includes that, and its first barriers aren't those of the whole molecule. Whether a search finds such a form is partly chance, and can make similar precursors' binding differ by over 2 eV. The precursor's carbon has no sink in the model's main runs, so any that stays shuts the face, and limits the growth by assumption. A lack of deposition by the precursor alone, or a window's upper end, is therefore no sign that it's stable. In the other limit, if its carbon can also become graphite with no barrier, which may be too easy, the precursor alone still stops up to 650 °C in rev-vdW-DF2. Other residues, or fragments that don't reach bare C, can still shut the face, so that is no sign of stability either. Up to 400 °C the film is etched as CuI in only some functionals (350 to 400 °C in RPBE), so that may be their error. At 350 °C that gas's vapour pressure is about 1e-5 Pa in rev-vdW-DF2, 1e-9 Pa in r²SCAN+rVV10, 1e-6 Pa in optB88-vdW and 1e2 Pa in RPBE. Near or below the simulated amounts of Cu*, F*, I* and O*, DFT's layers rebuild the face or react, so their saturation is unsure, and a real face may go on reacting.", "rev-vdW-DF2": 0.0, "r²SCAN+rVV10": 0.0, "optB88-vdW": 0.0, "RPBE": 0.0}], "agreement": {"margin": 25.0, "all methods but RPBE": {"on_each_member's_sign": {"agree": 0, "disagree": 0, "too_close_to_tell": 3}, "on_each_pair's_order": {"agree": 0, "disagree": 0, "too_close_to_tell": 3}}, "all methods": {"on_each_member's_sign": {"agree": 0, "disagree": 0, "too_close_to_tell": 3}, "on_each_pair's_order": {"agree": 0, "disagree": 0, "too_close_to_tell": 3}}, "r²SCAN+rVV10 against rev-vdW-DF2": {"on_each_member's_sign": {"agree": 0, "disagree": 0, "too_close_to_tell": 3}, "on_each_pair's_order": {"agree": 0, "disagree": 0, "too_close_to_tell": 3}, "mean_difference": 0.0, "mean_absolute_difference_as_percent_of_the_mean_size": null, "mean_absolute_difference_in_changes_between_members_as_percent_of_their_mean_size": null}, "optB88-vdW against rev-vdW-DF2": {"on_each_member's_sign": {"agree": 0, "disagree": 0, "too_close_to_tell": 3}, "on_each_pair's_order": {"agree": 0, "disagree": 0, "too_close_to_tell": 3}, "mean_difference": 0.0, "mean_absolute_difference_as_percent_of_the_mean_size": null, "mean_absolute_difference_in_changes_between_members_as_percent_of_their_mean_size": null}, "RPBE against rev-vdW-DF2": {"on_each_member's_sign": {"agree": 0, "disagree": 0, "too_close_to_tell": 3}, "on_each_pair's_order": {"agree": 0, "disagree": 0, "too_close_to_tell": 3}, "mean_difference": 0.0, "mean_absolute_difference_as_percent_of_the_mean_size": null, "mean_absolute_difference_in_changes_between_members_as_percent_of_their_mean_size": null}}}]}